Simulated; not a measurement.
{"material": "amorphous La₆₁Si₃₉ oxynitride with 27% N", "family": "silicate, aluminate and oxynitride glasses", "design": {"Al": 0, "Mg": 0, "Sr": 0, "La": 61, "Y": 0, "Sc": 0, "Ta": 0, "Ti": 0, "nitrogen": 27}, "nominal_atomic_percent": {"La": 24.46, "Si": 15.64, "O": 43.72, "N": 16.17}, "method": "One small cell of this glass, which a learned potential quenched from the melt. r²SCAN in the DFT code relaxed the atoms without spin, in a cell whose volume the potential had set, and HSE06 was run on the result. A gap lies between a cell's highest filled and lowest empty levels at Γ, so tail and defect states count. The formation energy is from the elements' crystals and O₂ and N₂ molecules, with no correction. The quench is many orders of magnitude faster than any real melt's, and the glass has no hydrogen or pores, so a deposited film may be denser or lighter. This composition may crystallise, unmix or lose nitrogen when it is really melted.", "check_against_measurements": "None of these values has been checked against measurements.", "atoms_in_the_cell": {"La": 19, "N": 13, "O": 35, "Si": 13}, "shows_crystalline_order": false, "formation_energy_ev_per_atom": -2.822, "r2scan_gap_ev": 2.935, "hse06_gap_ev": 3.796, "relaxation": {"converged": true, "steps": 7, "energy_change_ev": -0.18, "largest_force_left_ev_per_angstrom": 0.045}, "structure_from_the_learned_potential": {"cubic_cell_side_angstrom": 10.659, "positions_angstrom": {"La": [[6.357, 1.486, 7.658], [9.422, 3.16, 0.147], [7.314, 8.513, 6.575], [7.725, 6.289, 9.678], [0.47, 7.603, 8.291], [2.808, 3.272, 5.624], [4.475, 8.411, 9.075], [1.451, 9.813, 0.891], [5.365, 5.329, 6.71], [3.821, 10.209, 4.942], [8.097, 10.048, 9.858], [2.911, 1.993, 9.273], [7.847, 8.436, 2.611], [0.203, 0.946, 4.851], [2.192, 2.74, 2.162], [2.781, 6.153, 1.313], [9.04, 3.906, 7.09], [6.27, 4.675, 2.443], [5.383, 1.247, 1.338]], "N": [[6.28, 8.753, 0.528], [5.145, 7.007, 2.537], [8.687, 0.127, 3.572], [6.851, 3.997, 8.128], [7.884, 2.058, 5.62], [8.767, 1.354, 8.494], [0.921, 7.666, 2.405], [3.934, 5.228, 4.49], [4.944, 5.234, 9.782], [0.431, 10.338, 7.482], [3.081, 0.959, 7.06], [5.318, 2.243, 9.767], [0.439, 5.027, 1.836]], "O": [[6.281, 9.885, 8.265], [0.558, 7.19, 10.624], [9.568, 6.358, 6.756], [2.467, 4.28, 10.358], [8.116, 1.205, 1.054], [0.683, 7.376, 5.168], [6.482, 10.408, 5.218], [4.518, 3.292, 2.01], [2.859, 8.924, 6.948], [0.077, 1.197, 2.014], [9.467, 4.813, 9.241], [3.539, 8.372, 0.787], [6.903, 4.522, 4.816], [9.75, 5.374, 4.349], [4.897, 9.821, 2.643], [7.09, 4.103, 0.213], [2.663, 1.53, 4.125], [8.895, 8.201, 8.777], [6.449, 1.951, 3.616], [0.539, 1.619, 9.587], [8.828, 3.726, 2.482], [8.949, 6.788, 1.411], [1.415, 9.745, 4.074], [5.438, 7.489, 5.262], [8.738, 7.805, 4.69], [3.274, 4.247, 7.804], [5.2, 2.784, 5.83], [6.246, 7.104, 7.961], [3.085, 7.861, 4.074], [0.201, 2.317, 6.953], [2.974, 0.99, 0.904], [2.464, 9.948, 9.271], [2.758, 6.608, 9.041], [9.496, 9.695, 1.253], [0.494, 3.264, 3.955]], "Si": [[4.978, 8.508, 1.637], [9.835, 6.726, 5.207], [5.965, 3.829, 9.632], [3.353, 5.093, 9.217], [10.592, 6.664, 1.409], [6.577, 2.964, 4.981], [9.255, 0.5, 2.009], [10.181, 4.339, 3.138], [1.453, 8.126, 3.91], [10.442, 1.168, 8.151], [4.412, 6.818, 4.139], [2.169, 10.261, 7.624], [7.469, 0.835, 4.486]]}}, "structure_relaxed_by_dft": {"cubic_cell_side_angstrom": 10.659, "positions_angstrom": {"La": [[6.376, 1.492, 7.656], [9.423, 3.137, 0.12], [7.323, 8.511, 6.601], [7.708, 6.275, 9.664], [0.457, 7.597, 8.272], [2.811, 3.252, 5.63], [4.482, 8.436, 9.072], [1.464, 9.865, 0.871], [5.332, 5.34, 6.694], [3.821, 10.208, 4.944], [8.071, 10.043, 9.866], [2.896, 1.989, 9.262], [7.88, 8.455, 2.616], [0.211, 0.975, 4.858], [2.211, 2.806, 2.134], [2.825, 6.184, 1.287], [9.037, 3.874, 7.111], [6.301, 4.706, 2.423], [5.414, 1.292, 1.335]], "N": [[6.312, 8.748, 0.559], [5.123, 7.0, 2.54], [8.707, 0.142, 3.555], [6.853, 4.022, 8.146], [7.916, 2.058, 5.601], [8.75, 1.337, 8.52], [0.902, 7.691, 2.402], [3.873, 5.254, 4.53], [4.965, 5.22, 9.816], [0.396, 10.287, 7.539], [3.006, 0.934, 7.01], [5.32, 2.216, 9.755], [0.45, 5.03, 1.834]], "O": [[6.24, 9.871, 8.249], [0.538, 7.198, 10.621], [9.581, 6.342, 6.753], [2.496, 4.252, 10.389], [8.122, 1.191, 1.046], [0.671, 7.385, 5.176], [6.516, 10.397, 5.202], [4.527, 3.365, 1.989], [2.79, 8.872, 6.99], [0.08, 1.222, 1.974], [9.48, 4.837, 9.23], [3.561, 8.395, 0.791], [6.891, 4.524, 4.796], [9.763, 5.365, 4.344], [4.924, 9.821, 2.655], [7.103, 4.06, 0.238], [2.676, 1.538, 4.084], [8.869, 8.184, 8.727], [6.447, 1.951, 3.607], [0.523, 1.588, 9.595], [8.839, 3.727, 2.494], [8.938, 6.773, 1.414], [1.401, 9.749, 4.111], [5.384, 7.508, 5.269], [8.713, 7.763, 4.704], [3.278, 4.203, 7.836], [5.226, 2.791, 5.834], [6.215, 7.112, 7.95], [3.067, 7.887, 4.062], [0.192, 2.276, 6.964], [2.993, 1.024, 0.907], [2.479, 10.001, 9.274], [2.778, 6.578, 9.054], [9.523, 9.707, 1.24], [0.521, 3.274, 3.949]], "Si": [[5.005, 8.516, 1.647], [9.836, 6.715, 5.202], [5.978, 3.807, 9.647], [3.376, 5.068, 9.244], [10.589, 6.658, 1.406], [6.603, 2.96, 4.978], [9.269, 0.507, 1.989], [10.192, 4.338, 3.133], [1.436, 8.133, 3.92], [10.413, 1.137, 8.169], [4.38, 6.82, 4.144], [2.136, 10.242, 7.619], [7.481, 0.836, 4.469]]}}, "run_times": ["a learned potential's quench at 7 K/ps in LAMMPS, 4 melts to a run, 4 runs (399 atoms): 2,393 to 2,686 s each on 4 vCPUs (Intel Xeon).", "a learned potential's quench of 6 small cells in LAMMPS (80 atoms): 328 s on 4 vCPUs (AMD EPYC).", "r²SCAN relaxation, 6 runs (80 to 82 atoms): 34 to 101 s each on 16 vCPUs (AMD EPYC).", "r²SCAN single point, 6 runs (80 to 82 atoms): 8 to 14 s each on 16 vCPUs (AMD EPYC, Intel Xeon).", "HSE06 single point, 6 runs (80 to 82 atoms): 15 to 30 s each on 16 vCPUs (AMD EPYC, Intel Xeon)."]}